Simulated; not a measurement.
{"material": "P6/mmm ThIr₅(0001) on R-3 ZnTiO₃(0001)", "family": "metals on semiconductors and insulators", "design": {"substrate": "ZnTiO3", "film": "ThIr5", "fit": 1}, "method": "One abrupt interface between two stoichiometric slabs in vacuum, at 0 K, with the film strained to the substrate. Indices are on the axes of each space group's standard setting. Each crystal was relaxed beforehand in r²SCAN+rVV10 in VASP. The learned potential PET-MAD ranked its faces and endings, and with D3 chose the arrangement, and but for magnetic metals and some other magnets set the film's thinning and inner displacements and each slab's far face, which DFT holds as they are. r²SCAN+rVV10 in our DFT code (PAW, 480 eV, dipole correction) relaxed up to 6 Å on each side of the interface, and the same atoms of each slab alone, for up to three pairs of endings. The values are those of the pair with the highest work of separation less the cost of its two cuts, which is the potential's less what the bare slabs gain in DFT. Band edges are those of the unstrained bulk crystals in HSE06, plus any spin–orbit shift from r²SCAN in VASP, lined up by the atoms' potentials in each slab's middle, and followed to the interface along any field there.", "check_against_measurements": {"summary": "The barriers were compared with published measurements on 249 pairs, whatever face was measured and with a pair's two barriers related by its measured gap, and were 0.45 eV off for electrons and 0.53 for holes (root mean square), with the largest misses on wide gaps. Their differences between two substrates under one metal beat predicting none, though for electrons only narrowly without the gaps of over 5 eV, but those between two metals on one substrate didn't: they were 0.44 eV off against 0.38, though 70% of those measured at 0.2 eV or more had the right sign. The works were compared with those of 62 pairs, mostly from liquid drops on ceramics or glass and then raised by 28% (the median by which the solid metals' calculated surface energies exceed their liquids' measured surface tensions), and were 0.76 J/m² too high on average, most of all on nitrides, SiC and diamond, and their differences were worse than predicting none (1.04 against 0.54 J/m²). The dipole is unchecked. Where two metals' barriers were calculated to differ by 0.65 eV or more, the measured difference was typically a third of that, so a ranking of metals is the calculation's, and may not hold in real contacts. The 25 electron barriers that were calculated at 0.6 eV or less, with 1.5 eV or more for holes, were 0.5 eV too low on average. About a fifth of the library was added after this comparison: most of its magnets, ordered alloys and semimetals, every crystal of over 24 atoms, and those with Pr, Nd or a noble gas. Eleven electron barriers with those metals, seven of them Cr's, were then 0.77 eV off, or 0.43 without Cr on BN, which was 2.2 eV too low. Three more were stopped unfinished.", "properties": {"electron barrier": {"bar": "missed, with an error in a change of substrate of 0.63 eV, against a bar of 0.40 and 1.31 for predicting no change", "least_change_taken_as_resolved": "0.65 eV"}, "hole barrier": {"bar": "missed, with an error in a change of substrate of 0.80 eV, against a bar of 0.40 and 1.71 for predicting no change", "least_change_taken_as_resolved": "0.8 eV"}}, "failed": {"a barrier's change between two metals on one substrate": "an error of 0.44 eV, against a bar of 0.40 and 0.38 for predicting no change", "work of separation": "an error in a change of 1.04 J/m², against a bar of 0.45 and 0.54 for predicting no change"}}, "known_limit": "Against measurements of liquid metals on crystals with a gap, this method's works of separation did worse than predicting no change. They are those of ideal, clean faces, and can be many times the measured ones, above all on diamond, SiC and nitrides. Our DFT code often warns that a k-mesh, which is shifted off Γ, lacks the crystal's symmetry. For 107 bulk crystals with that warning, the HSE06 gaps were within 0.1 eV of VASP's. Its effect on the slabs is untested.", "warnings": ["Nothing tests how far the two crystals would react in time, or whether this interface could be grown. Other faces, endings or oxygen contents can give very different values."], "caution": "Some of these results are doubtful; see the notes after them.", "substrate": {"formula": "ZnTiO3", "space_group": "R-3", "lattice_lengths_A": [5.069, 5.069, 13.822], "face": "(0001)", "cells_in_the_ending": 1, "outer_planes_before_relaxing": "Zn, O₃ at 0.8 Å, Ti at 1.6 Å, Ti at 2.2 Å", "on_the_relaxed_bare_face": "each element's outermost atom lies at a depth of 0.0 Å for Zn, 0.2 Å for O and 1.1 Å for Ti", "hse06_gap_eV": 4.76, "r2scan_rvv10_gap_without_spin_orbit_coupling_eV": 3.45, "spin_orbit_coupling_included": true, "bare_ionisation_energy_eV": 7.42, "bare_electron_affinity_eV": 2.66}, "film": {"formula": "ThIr5", "space_group": "P6/mmm", "lattice_lengths_A": [5.281, 5.281, 4.333], "face": "(0001)", "cells_in_the_ending": 1, "outer_planes_before_relaxing": "ThIr₂, Ir₃ at 2.2 Å", "on_the_relaxed_bare_face": "each element's outermost atom lies at a depth of 0.0 Å for Th and 0.2 Å for Ir", "note": "The lattice lengths are the unstrained crystal's, and the bare levels the strained film's.", "bare_work_function_eV": 4.19}, "fit": "1 cell of ThIr₅(0001) on 1 of ZnTiO₃(0001), with [2-1-10] along [1-210], in 22.3 Å² and 58 atoms; the film is strained by −4.0% and −4.0% in the plane and +2.9% along its normal", "values": {"electron_barrier_eV": 0.97, "hole_barrier_eV": 3.8, "work_of_separation_J_per_m2": 2.26, "shortest_distance_across_A": 2.44, "interface_dipole_eV": 0.57}, "standard_errors": {}, "definitions": {"electron_barrier_eV": "The substrate's conduction edge less the Fermi level.", "hole_barrier_eV": "The Fermi level less the substrate's valence edge.", "work_of_separation_J_per_m2": "The energy to part the interface into two relaxed slabs, with the film still strained.", "shortest_distance_across_A": "The shortest distance between an atom of the substrate and one of the film.", "interface_dipole_eV": "How far joining raises the film's levels against the substrate's, from where a common vacuum level puts them."}, "search": ["the learned potential PET-MAD, with D3's dispersion, relaxed 32 placings of 2 pairs of endings, and has a work of separation of 2.38 J/m² for this one", "ZnTiO₃ ends, before relaxing and in one cell of its face, in Zn, O₃ at 0.8 Å, Ti at 1.6 Å, Ti at 2.2 Å", "ThIr₅ ends, before relaxing and in one cell of its face, in ThIr₂, Ir₃ at 2.2 Å"], "other_endings": ["in the same DFT with ThIr₅ ending in Ir₃, ThIr₂ at 2.2 Å, which ranks 0.19 J/m² behind: electron barrier 1.24 eV, hole barrier 3.52 eV, dipole +1.41 eV and work of separation 2.08 J/m², with a bare work function of 5.31 eV for ThIr₅ and Ir–O nearest across (its joined cell's furthest atom, of Ir, moved 0.51 Å; less sure, for a slab that may have changed form)"], "bonding": "shortest distance across 2.44 Å (Ir–Zn, the film's atom first); contacts within 1.17 times their covalent radii and 0.7 Å of both atoms' shortest: Ir–Zn 4.5 per nm² at 2.44 Å, Th–O 13.5 per nm² at 2.69–2.70 Å", "structure": {"cell_A": [[5.069, 0.0, 0.0], [-2.535, 4.39, 0.0], [0.0, 0.0, 44.8]], "symbols": "Zn O O O Ti Ti O O O Zn Zn O O O Ti Ti O O O Zn Zn O O O Ti Ti O O O Zn Zn O O O Ti Ti O O O Zn Ir Ir Ir Th Ir Ir Ir Ir Ir Th Ir Ir Ir Ir Ir Th Ir Ir", "substrate_atoms": 40, "positions_from_the_learned_potential_A": [[2.53, 4.39, 7.29], [3.21, 0.05, 7.52], [3.42, 2.76, 7.52], [0.97, 1.58, 7.52], [-0.0, 2.92, 8.35], [2.53, 1.46, 8.84], [-0.72, 4.33, 9.7], [-0.86, 1.6, 9.7], [1.57, 2.84, 9.71], [2.53, 4.39, 10.57], [-0.0, 2.93, 11.28], [3.23, 3.0, 12.13], [0.85, 1.3, 12.13], [3.52, 0.09, 12.13], [2.53, 1.46, 12.94], [-0.0, 0.0, 13.5], [1.83, 2.85, 14.32], [1.68, 0.16, 14.32], [4.09, 1.38, 14.32], [-0.0, 2.93, 15.15], [2.53, 1.46, 15.9], [0.7, 1.54, 16.73], [0.85, 4.23, 16.73], [-1.55, 3.01, 16.73], [-0.0, 0.0, 17.55], [-0.0, 2.93, 18.11], [-0.7, 1.39, 18.92], [1.68, 3.09, 18.92], [-0.98, 4.3, 18.92], [2.54, 1.46, 19.7], [0.0, 0.0, 20.45], [3.26, 0.08, 21.35], [3.38, 2.78, 21.35], [0.98, 1.54, 21.35], [0.0, 2.93, 22.13], [2.54, 1.47, 22.68], [-0.63, 4.3, 23.54], [-0.87, 1.69, 23.54], [1.51, 2.79, 23.55], [0.0, 0.0, 24.16], [3.04, 2.92, 37.51], [3.54, 0.28, 37.5], [1.01, 1.16, 37.51], [-0.0, 2.92, 35.14], [2.52, 1.46, 35.39], [-2.53, 4.38, 35.39], [2.81, 2.92, 33.13], [3.66, 0.48, 33.14], [1.13, 0.97, 33.13], [-0.0, 2.92, 31.08], [2.54, 1.45, 30.89], [2.53, 4.38, 30.86], [3.14, 2.9, 28.69], [3.49, 0.2, 28.69], [0.98, 1.25, 28.69], [0.0, 2.92, 25.68], [2.54, 1.45, 26.58], [2.53, 4.38, 26.59]], "relaxed_positions_A": [[2.53, 4.39, 7.29], [3.21, 0.05, 7.52], [3.42, 2.76, 7.52], [0.97, 1.58, 7.52], [-0.0, 2.92, 8.35], [2.53, 1.46, 8.84], [-0.72, 4.33, 9.7], [-0.86, 1.6, 9.7], [1.57, 2.84, 9.71], [2.53, 4.39, 10.57], [-0.0, 2.93, 11.28], [3.23, 3.0, 12.13], [0.85, 1.3, 12.13], [3.52, 0.09, 12.13], [2.53, 1.46, 12.94], [0.0, 0.0, 13.5], [1.83, 2.85, 14.32], [1.68, 0.16, 14.32], [4.09, 1.38, 14.32], [0.0, 2.93, 15.15], [2.53, 1.46, 15.9], [0.7, 1.54, 16.73], [0.85, 4.23, 16.73], [-1.55, 3.01, 16.73], [0.0, 0.0, 17.55], [0.0, 2.93, 18.11], [-0.7, 1.39, 18.92], [1.68, 3.09, 18.92], [-0.98, 4.3, 18.92], [2.53, 1.46, 19.75], [0.0, -0.0, 20.49], [3.25, 0.07, 21.34], [3.38, 2.77, 21.34], [0.98, 1.54, 21.34], [0.0, 2.93, 22.15], [2.54, 1.46, 22.7], [-0.64, 4.31, 23.54], [-0.87, 1.67, 23.54], [1.52, 2.79, 23.54], [0.0, -0.0, 24.22], [3.04, 2.91, 37.56], [3.54, 0.27, 37.55], [1.01, 1.16, 37.56], [-0.0, 2.91, 35.19], [2.52, 1.45, 35.44], [-2.53, 4.38, 35.44], [2.81, 2.92, 33.18], [3.66, 0.48, 33.19], [1.13, 0.97, 33.18], [-0.0, 2.92, 31.13], [2.53, 1.45, 30.93], [2.53, 4.38, 30.91], [3.17, 2.9, 28.74], [3.47, 0.19, 28.75], [0.97, 1.29, 28.74], [0.0, 2.92, 25.76], [2.54, 1.46, 26.63], [2.53, 4.39, 26.66]], "largest_force_eV_per_A": 0.065}, "notes_on_the_results": {"warnings": ["In the joined cell, through much of the slab of ThIr₅, some distances between neighbours have changed by about 0.4 Å beyond any strain, so it may no longer have the structure that is named."]}, "run_times": ["structure search with the learned potential PET-MAD and D3 (58 atoms): 148 s on 16 vCPUs (AMD EPYC).", "r²SCAN+rVV10 potentials and edges of a bulk crystal in our DFT code (10 atoms): 10 s on 16 vCPUs (AMD EPYC).", "HSE06 band edges of a bulk crystal in our DFT code (10 atoms): 10 s on 16 vCPUs (AMD EPYC).", "r²SCAN+rVV10 relaxation of a slab in our DFT code, 5 runs (18 to 58 atoms): 39 to 213 s each on 16 vCPUs (AMD EPYC, Intel Xeon).", "r²SCAN+rVV10 single point of a slab in our DFT code, 5 runs (18 to 58 atoms): 21 to 138 s each on 16 vCPUs (AMD EPYC)."]}